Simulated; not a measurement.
{"series": "Ordered monolayers: R = 1H,1H,2H,2H-perfluorodecyl; bare Ru(0001); 2.27 molecules per nm²", "what_changes": "the head", "about": "These values are gathered from the members' own records, and the series may have further members that aren't given here. A pair of members is compared in the methods that have both. The methods disagree on it if two put it in opposite orders, each by more than any stated margin, and it's otherwise too close to tell if one is within that margin. Signs are counted likewise. A percentage is null where the mean size is within the margin. Agreement between methods doesn't show that they're right.", "quantities": [{"quantity": "the energy of the equation, per molecule, in eV", "members": [{"member": "R–COOH → RCOO* + ½ H₂", "rev-vdW-DF2": -1.83, "r²SCAN+rVV10": -2.13, "optB88-vdW": -2.29, "BEEF-vdW": -1.68}, {"member": "R–C≡CH → RCC* + ½ H₂", "rev-vdW-DF2": -3.19, "r²SCAN+rVV10": -3.56, "optB88-vdW": -3.36, "BEEF-vdW": -2.71}, {"member": "R–NH₂ → RNH₂*", "rev-vdW-DF2": -1.92, "r²SCAN+rVV10": -2.23, "optB88-vdW": -2.35, "BEEF-vdW": -1.64}, {"member": "R–OH → RO* + ½ H₂", "rev-vdW-DF2": -1.32, "r²SCAN+rVV10": -1.56, "optB88-vdW": -1.74, "BEEF-vdW": -1.14}, {"member": "R–PO(OH)₂ → RPO₃* + H₂", "rev-vdW-DF2": -2.27, "r²SCAN+rVV10": -2.6, "optB88-vdW": -2.75, "BEEF-vdW": -2.03}, {"member": "R–PO(OH)₂ → RPO₃H* + ½ H₂", "rev-vdW-DF2": -2.23, "r²SCAN+rVV10": -2.62, "optB88-vdW": -2.76, "BEEF-vdW": -1.94}, {"member": "R–SH → RS* + ½ H₂", "rev-vdW-DF2": -2.81, "r²SCAN+rVV10": -3.15, "optB88-vdW": -3.1, "BEEF-vdW": -2.51}, {"member": "R–SO₃H → RSO₃* + ½ H₂", "rev-vdW-DF2": -2.23, "r²SCAN+rVV10": -2.66, "optB88-vdW": -2.65, "BEEF-vdW": -1.96}], "agreement": {"margin": 0.1, "r²SCAN+rVV10 against rev-vdW-DF2": {"on_each_member's_sign": {"agree": 8, "disagree": 0}, "on_each_pair's_order": {"agree": 24, "disagree": 0, "too_close_to_tell": 4}, "mean_difference": -0.339, "mean_absolute_difference_as_percent_of_the_mean_size": 15.2, "mean_absolute_difference_in_changes_between_members_as_percent_of_their_mean_size": 10.3}, "optB88-vdW against rev-vdW-DF2": {"on_each_member's_sign": {"agree": 8, "disagree": 0}, "on_each_pair's_order": {"agree": 24, "disagree": 0, "too_close_to_tell": 4}, "mean_difference": -0.4, "mean_absolute_difference_as_percent_of_the_mean_size": 18.0, "mean_absolute_difference_in_changes_between_members_as_percent_of_their_mean_size": 18.9}, "BEEF-vdW against rev-vdW-DF2": {"on_each_member's_sign": {"agree": 8, "disagree": 0}, "on_each_pair's_order": {"agree": 24, "disagree": 0, "too_close_to_tell": 4}, "mean_difference": 0.274, "mean_absolute_difference_as_percent_of_the_mean_size": 12.3, "mean_absolute_difference_in_changes_between_members_as_percent_of_their_mean_size": 16.1}}}, {"quantity": "the change of work function, in eV"}]}